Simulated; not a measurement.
{"material": "Cmcm ZrSi₂(010) on Fm-3m Be₂C(111)", "family": "metals on semiconductors and insulators", "design": {"substrate": "Be2C", "film": "ZrSi2", "fit": 1}, "method": "One abrupt interface between two stoichiometric slabs in vacuum, at 0 K, with the film strained to the substrate. Indices are on the axes of each space group's standard setting. Each crystal was relaxed beforehand in r²SCAN+rVV10 in VASP. The learned potential PET-MAD ranked its faces and endings, and with D3 chose the arrangement, and but for magnetic metals and some other magnets set the film's thinning and inner displacements and each slab's far face, which DFT holds as they are. r²SCAN+rVV10 in our DFT code (PAW, 480 eV, dipole correction) relaxed up to 6 Å on each side of the interface, and the same atoms of each slab alone, for up to three pairs of endings. The values are those of the pair with the highest work of separation less the cost of its two cuts, which is the potential's less what the bare slabs gain in DFT. Band edges are those of the unstrained bulk crystals in HSE06, plus any spin–orbit shift from r²SCAN in VASP, lined up by the atoms' potentials in each slab's middle, and followed to the interface along any field there.", "check_against_measurements": {"summary": "The barriers were compared with published measurements on 249 pairs, whatever face was measured and with a pair's two barriers related by its measured gap, and were 0.45 eV off for electrons and 0.53 for holes (root mean square), with the largest misses on wide gaps. Their differences between two substrates under one metal beat predicting none, though for electrons only narrowly without the gaps of over 5 eV, but those between two metals on one substrate didn't: they were 0.44 eV off against 0.38, though 70% of those measured at 0.2 eV or more had the right sign. The works were compared with those of 62 pairs, mostly from liquid drops on ceramics or glass and then raised by 28% (the median by which the solid metals' calculated surface energies exceed their liquids' measured surface tensions), and were 0.76 J/m² too high on average, most of all on nitrides, SiC and diamond, and their differences were worse than predicting none (1.04 against 0.54 J/m²). The dipole is unchecked. Where two metals' barriers were calculated to differ by 0.65 eV or more, the measured difference was typically a third of that, so a ranking of metals is the calculation's, and may not hold in real contacts. The 25 electron barriers that were calculated at 0.6 eV or less, with 1.5 eV or more for holes, were 0.5 eV too low on average. About a fifth of the library was added after this comparison: most of its magnets, ordered alloys and semimetals, every crystal of over 24 atoms, and those with Pr, Nd or a noble gas. Eleven electron barriers with those metals, seven of them Cr's, were then 0.77 eV off, or 0.43 without Cr on BN, which was 2.2 eV too low. Three more were stopped unfinished.", "properties": {"electron barrier": {"bar": "missed, with an error in a change of substrate of 0.63 eV, against a bar of 0.40 and 1.31 for predicting no change", "least_change_taken_as_resolved": "0.65 eV"}, "hole barrier": {"bar": "missed, with an error in a change of substrate of 0.80 eV, against a bar of 0.40 and 1.71 for predicting no change", "least_change_taken_as_resolved": "0.8 eV"}}, "failed": {"a barrier's change between two metals on one substrate": "an error of 0.44 eV, against a bar of 0.40 and 0.38 for predicting no change", "work of separation": "an error in a change of 1.04 J/m², against a bar of 0.45 and 0.54 for predicting no change"}}, "known_limit": "Against measurements of liquid metals on crystals with a gap, this method's works of separation did worse than predicting no change. They are those of ideal, clean faces, and can be many times the measured ones, above all on diamond, SiC and nitrides. Our DFT code often warns that a k-mesh, which is shifted off Γ, lacks the crystal's symmetry. For 107 bulk crystals with that warning, the HSE06 gaps were within 0.1 eV of VASP's. Its effect on the slabs is untested.", "warnings": ["Nothing tests how far the two crystals would react in time, or whether this interface could be grown. Other faces, endings or oxygen contents can give very different values."], "caution": "Some of these results are doubtful; see the notes after them.", "substrate": {"formula": "Be2C", "space_group": "Fm-3m", "lattice_lengths_A": [4.325, 4.325, 4.325], "face": "(111)", "cells_in_the_ending": 1, "outer_planes_before_relaxing": "Be, C at 0.6 Å, Be at 1.2 Å, Be at 2.5 Å", "on_the_relaxed_bare_face": "each element's outermost atom lies at a depth of 0.0 Å for Be and 0.5 Å for C", "hse06_gap_eV": 1.91, "r2scan_rvv10_gap_without_spin_orbit_coupling_eV": 1.5, "spin_orbit_coupling_included": false, "bare_ionisation_energy_eV": 3.89, "bare_electron_affinity_eV": 1.99}, "film": {"formula": "ZrSi2", "space_group": "Cmcm", "lattice_lengths_A": [3.682, 14.811, 3.664], "face": "(010)", "cells_in_the_ending": 1, "outer_planes_before_relaxing": "Zr, Si at 0.8 Å, Si at 2.3 Å", "on_the_relaxed_bare_face": "each element's outermost atom lies at a depth of 0.0 Å for Si and 0.8 Å for Zr", "note": "The lattice lengths are the unstrained crystal's, and the bare levels the strained film's.", "bare_work_function_eV": 4.12}, "fit": "3 cells of ZrSi₂(010) on 5 of Be₂C(111), with [101] along [1-21], in 40.5 Å² and 156 atoms; the film is strained by +2.0% and −1.9% in the plane and +0.2% along its normal", "values": {"electron_barrier_eV": 0.93, "hole_barrier_eV": 0.98, "work_of_separation_J_per_m2": 2.03, "shortest_distance_across_A": 2.06, "interface_dipole_eV": 1.2}, "standard_errors": {"work_of_separation_J_per_m2": 0.18, "electron_barrier_eV": 0.17, "hole_barrier_eV": 0.17, "interface_dipole_eV": 0.25, "shortest_distance_across_A": 0.02}, "definitions": {"electron_barrier_eV": "The substrate's conduction edge less the Fermi level.", "hole_barrier_eV": "The Fermi level less the substrate's valence edge.", "work_of_separation_J_per_m2": "The energy to part the interface into two relaxed slabs, with the film still strained.", "shortest_distance_across_A": "The shortest distance between an atom of the substrate and one of the film.", "interface_dipole_eV": "How far joining raises the film's levels against the substrate's, from where a common vacuum level puts them.", "standard_errors": "Rough allowances for tied endings, a field in a slab, charge in r²SCAN's bands or a semimetal's gap on the k-mesh. They aren't statistical, and leave out the method's own error."}, "search": ["the learned potential PET-MAD, with D3's dispersion, relaxed 30 placings of 3 pairs of endings, and has a work of separation of 2.14 J/m² for this one", "Be₂C ends, before relaxing and in one cell of its face, in Be, C at 0.6 Å, Be at 1.2 Å, Be at 2.5 Å", "ZrSi₂ ends, before relaxing and in one cell of its face, in Zr, Si at 0.8 Å, Si at 2.3 Å"], "other_endings": ["in the same DFT with ZrSi₂ ending in Si, Zr at 0.8 Å, Si₂ at 2.9 Å, which ranks 0.43 J/m² behind: electron barrier 0.59 eV, hole barrier 1.32 eV, dipole +1.70 eV and work of separation 1.68 J/m², with a bare work function of 4.28 eV for ZrSi₂ and Si–C nearest across (its joined cell's furthest atom, of Si, moved 0.66 Å)", "in the same DFT with ZrSi₂ ending in Si₂, Zr at 2.1 Å, Si at 2.9 Å, which ranks 1.00 J/m² behind: electron barrier 1.49 eV, hole barrier 0.42 eV, dipole +1.60 eV and work of separation 1.12 J/m², with a bare work function of 5.07 eV for ZrSi₂ and Si–C nearest across (its joined cell's furthest atom, of Si, moved 1.03 Å; less sure, for charge in r²SCAN's own bands)", "another pair of endings ties with the first, in this ranking or in the potential's alone, so its values could have come first"], "bonding": "shortest distance across 2.06 Å (Si–C, the film's atom first); contacts within 1.17 times their covalent radii and 0.7 Å of both atoms' shortest: Si–C 2.5 per nm² at 2.06 Å, Si–Be 7.4 per nm² at 2.27–2.32 Å, Zr–Be 22.2 per nm² at 2.50–2.99 Å, Zr–C 4.9 per nm² at 2.65–2.68 Å", "structure": {"cell_A": [[0.0, 5.297, 0.0], [-7.646, -2.649, 0.0], [0.0, 0.0, 46.08]], "symbols": "Be C Be Be C Be Be C Be Be C Be Be C Be Be C Be Be C Be Be C Be Be C Be Be C Be Be C Be Be C Be Be C Be Be C Be Be C Be Be C Be Be C Be Be C Be Be C Be Be C Be Be C Be Be C Be Be C Be Be C Be Be C Be Be C Be Be C Be Be C Be Be C Be Be C Be Be C Be Be C Be Be C Be Be C Be Be C Be Be C Be Be C Be Be C Be Be C Be Be C Be Si Si Zr Si Si Zr Si Si Zr Si Si Zr Si Si Zr Si Si Zr Si Si Zr Si Si Zr Si Si Zr Si Si Zr Si Si Zr Si Si Zr", "substrate_atoms": 120, "positions_from_the_learned_potential_A": [[-4.59, 0.88, 6.52], [-6.12, 1.77, 6.99], [-3.06, 0.0, 7.61], [-6.12, 1.77, 8.87], [-6.12, 0.0, 9.5], [-4.59, 0.88, 10.11], [-6.12, -0.0, 11.36], [-4.59, 0.88, 11.98], [-6.12, 1.77, 12.6], [-4.59, 0.88, 13.85], [-6.12, 1.77, 14.48], [-6.12, -0.0, 15.1], [-6.12, 1.77, 16.35], [-6.12, -0.0, 16.97], [-4.59, 0.88, 17.6], [-6.12, -0.0, 18.85], [-4.59, 0.88, 19.47], [-6.12, 1.77, 20.1], [-4.58, 0.88, 21.33], [-6.12, 1.77, 21.91], [-6.12, -0.0, 22.5], [-6.12, 1.76, 23.76], [-6.12, 0.01, 24.25], [-4.7, 0.88, 24.98], [-1.53, 0.88, 6.52], [-3.06, 1.77, 6.99], [-7.64, -2.65, 7.61], [-3.06, 1.77, 8.87], [-3.06, 0.0, 9.5], [-1.53, 0.88, 10.11], [-3.06, 0.0, 11.36], [-1.53, 0.88, 11.98], [-3.06, 1.77, 12.6], [-1.53, 0.88, 13.85], [-3.06, 1.77, 14.48], [-3.06, 0.0, 15.1], [-3.06, 1.77, 16.35], [-3.06, -0.0, 16.97], [-1.53, 0.88, 17.6], [-3.06, -0.0, 18.85], [-1.53, 0.88, 19.47], [-3.06, 1.77, 20.1], [-1.53, 0.89, 21.35], [-3.06, 1.76, 22.0], [-3.05, -0.0, 22.6], [-3.07, 1.75, 23.92], [-3.08, -0.02, 24.58], [-1.5, 0.81, 25.12], [-3.06, 3.53, 6.52], [-4.59, -0.88, 6.99], [-1.53, 2.65, 7.61], [-4.59, -0.88, 8.87], [-4.59, 2.65, 9.5], [-3.06, 3.53, 10.11], [-4.59, 2.65, 11.36], [-3.06, 3.53, 11.98], [-4.59, -0.88, 12.6], [-3.06, 3.53, 13.85], [-4.59, -0.88, 14.48], [-4.59, 2.65, 15.1], [-4.59, -0.88, 16.35], [-4.59, 2.65, 16.97], [-3.06, 3.53, 17.6], [-4.59, 2.65, 18.85], [-3.06, 3.53, 19.47], [-4.59, -0.88, 20.1], [-3.06, 3.54, 21.35], [-4.57, -0.89, 21.94], [-4.6, 2.65, 22.56], [-4.57, -0.87, 23.8], [-4.64, 2.65, 24.45], [-3.09, 3.46, 25.11], [-6.12, -1.76, 6.52], [-7.64, -0.88, 6.99], [-4.59, 2.65, 7.61], [-7.64, -0.88, 8.87], [-7.65, -2.65, 9.5], [-6.12, -1.77, 10.11], [-0.0, 0.0, 11.36], [-6.12, -1.77, 11.98], [-7.65, -0.88, 12.6], [-6.12, -1.77, 13.85], [0.0, 1.77, 14.48], [-0.0, 0.0, 15.1], [0.0, 1.77, 16.35], [-0.0, 0.0, 16.97], [-6.12, -1.77, 17.6], [-0.0, 0.0, 18.85], [-6.12, -1.77, 19.47], [0.0, 1.77, 20.1], [-6.12, -1.78, 21.32], [-0.02, 1.76, 21.94], [-7.64, 2.65, 22.57], [-0.02, 1.78, 23.81], [-7.59, 2.65, 24.46], [-6.11, -1.63, 24.83], [-7.65, 0.88, 6.52], [-1.53, 4.42, 6.99], [-6.12, 0.0, 7.61], [-1.53, 4.42, 8.87], [-1.53, 2.65, 9.5], [-7.65, 0.88, 10.11], [-1.53, 2.65, 11.36], [-0.0, 3.53, 11.98], [-1.53, 4.41, 12.6], [-0.0, 3.53, 13.85], [-1.53, 4.41, 14.48], [-1.53, 2.65, 15.1], [-1.53, 4.41, 16.35], [-1.53, 2.65, 16.97], [-0.0, 3.53, 17.6], [-1.53, 2.65, 18.85], [0.0, 3.53, 19.47], [-1.53, 4.41, 20.1], [-0.01, 3.53, 21.33], [-1.53, 4.41, 22.0], [-1.54, 2.65, 22.61], [-1.52, 4.4, 23.92], [-1.51, 2.63, 24.59], [-7.54, 0.87, 24.98], [-2.32, 1.2, 39.56], [-4.86, 1.18, 39.56], [-3.6, 2.51, 37.39], [-3.6, -0.14, 36.63], [-2.33, 3.84, 35.09], [-2.33, 1.19, 34.28], [-1.05, 2.51, 32.14], [-3.6, 2.51, 32.14], [-4.88, 1.19, 30.02], [-2.32, 1.23, 29.23], [-3.63, 2.54, 27.65], [-1.15, 2.6, 27.09], [-7.41, 1.2, 39.56], [-2.31, 3.82, 39.56], [-1.05, -0.14, 37.39], [-1.05, 2.51, 36.63], [-7.42, -1.46, 35.09], [-7.42, 1.19, 34.28], [-6.15, 2.51, 32.14], [-1.05, -0.13, 32.14], [-2.33, 3.86, 30.02], [-7.39, 1.15, 29.15], [-1.01, -0.05, 27.66], [-6.14, 2.35, 26.9], [-4.87, -1.45, 39.56], [-7.41, -1.47, 39.56], [-6.15, -0.14, 37.39], [-6.15, 2.51, 36.63], [-4.87, 1.19, 35.09], [-4.87, -1.46, 34.28], [-3.6, -0.14, 32.14], [-6.14, -0.13, 32.14], [-7.42, -1.48, 30.02], [-4.91, -1.45, 29.14], [-6.18, -0.27, 27.39], [-3.52, -0.09, 27.11]], "relaxed_positions_A": [[-4.59, 0.88, 6.52], [-6.12, 1.77, 6.99], [-3.06, 0.0, 7.61], [-6.12, 1.77, 8.87], [-6.12, 0.0, 9.5], [-4.59, 0.88, 10.11], [-6.12, 0.0, 11.36], [-4.59, 0.88, 11.98], [-6.12, 1.77, 12.6], [-4.59, 0.88, 13.85], [-6.12, 1.77, 14.48], [-6.12, 0.0, 15.1], [-6.12, 1.77, 16.35], [-6.12, 0.0, 16.97], [-4.59, 0.88, 17.6], [-6.12, 0.0, 18.85], [-4.59, 0.88, 19.47], [-6.12, 1.77, 20.1], [-4.58, 0.88, 21.34], [-6.12, 1.76, 21.93], [-6.12, -0.02, 22.54], [-6.12, 1.75, 23.78], [-6.12, -0.01, 24.36], [-4.63, 0.93, 25.01], [-1.53, 0.88, 6.52], [-3.06, 1.77, 6.99], [-7.64, -2.65, 7.61], [-3.06, 1.77, 8.87], [-3.06, 0.0, 9.5], [-1.53, 0.88, 10.11], [-3.06, 0.0, 11.36], [-1.53, 0.88, 11.98], [-3.06, 1.77, 12.6], [-1.53, 0.88, 13.85], [-3.06, 1.77, 14.48], [-3.06, 0.0, 15.1], [-3.06, 1.77, 16.35], [-3.06, 0.0, 16.97], [-1.53, 0.88, 17.6], [-3.06, 0.0, 18.85], [-1.53, 0.88, 19.47], [-3.06, 1.77, 20.1], [-1.53, 0.89, 21.35], [-3.05, 1.76, 21.99], [-3.05, 0.01, 22.6], [-3.04, 1.78, 23.93], [-3.08, -0.01, 24.6], [-1.52, 0.84, 25.19], [-3.06, 3.53, 6.52], [-4.59, -0.88, 6.99], [-1.53, 2.65, 7.61], [-4.59, -0.88, 8.87], [-4.59, 2.65, 9.5], [-3.06, 3.53, 10.11], [-4.59, 2.65, 11.36], [-3.06, 3.53, 11.98], [-4.59, -0.88, 12.6], [-3.06, 3.53, 13.85], [-4.59, -0.88, 14.48], [-4.59, 2.65, 15.1], [-4.59, -0.88, 16.35], [-4.59, 2.65, 16.97], [-3.06, 3.53, 17.6], [-4.59, 2.65, 18.85], [-3.06, 3.53, 19.47], [-4.59, -0.88, 20.1], [-3.06, 3.54, 21.35], [-4.57, -0.88, 21.96], [-4.58, 2.64, 22.57], [-4.53, -0.89, 23.84], [-4.62, 2.64, 24.44], [-3.09, 3.48, 25.19], [-6.12, -1.76, 6.52], [-7.64, -0.88, 6.99], [-4.59, 2.65, 7.61], [-7.64, -0.88, 8.87], [-7.65, -2.65, 9.5], [-6.12, -1.77, 10.11], [0.0, 0.0, 11.36], [-6.12, -1.77, 11.98], [-7.65, -0.88, 12.6], [-6.12, -1.77, 13.85], [0.0, 1.77, 14.48], [0.0, 0.0, 15.1], [0.0, 1.77, 16.35], [0.0, 0.0, 16.97], [-6.12, -1.77, 17.6], [0.0, 0.0, 18.85], [-6.12, -1.77, 19.47], [0.0, 1.77, 20.1], [-6.12, -1.78, 21.33], [-0.01, 1.77, 21.96], [-7.65, 2.64, 22.58], [-0.06, 1.76, 23.84], [-7.62, 2.65, 24.44], [-6.12, -1.73, 24.79], [-7.65, 0.88, 6.52], [-1.53, 4.42, 6.99], [-6.12, 0.0, 7.61], [-1.53, 4.42, 8.87], [-1.53, 2.65, 9.5], [-7.65, 0.88, 10.11], [-1.53, 2.65, 11.36], [0.0, 3.53, 11.98], [-1.53, 4.41, 12.6], [0.0, 3.53, 13.85], [-1.53, 4.41, 14.48], [-1.53, 2.65, 15.1], [-1.53, 4.41, 16.35], [-1.53, 2.65, 16.97], [0.0, 3.53, 17.6], [-1.53, 2.65, 18.85], [0.0, 3.53, 19.47], [-1.53, 4.41, 20.1], [-0.01, 3.53, 21.34], [-1.54, 4.41, 21.99], [-1.54, 2.66, 22.6], [-1.55, 4.42, 23.93], [-1.51, 2.64, 24.59], [-7.62, 0.93, 25.01], [-2.28, 1.29, 39.75], [-4.82, 1.26, 39.75], [-3.56, 2.6, 37.57], [-3.56, -0.05, 36.82], [-2.28, 3.93, 35.27], [-2.28, 1.28, 34.47], [-1.01, 2.6, 32.33], [-3.55, 2.6, 32.33], [-4.84, 1.33, 30.21], [-2.28, 1.29, 29.39], [-3.6, 2.61, 27.86], [-1.07, 2.63, 27.23], [-7.37, 1.29, 39.75], [-2.27, 3.91, 39.75], [-1.01, -0.05, 37.57], [-1.01, 2.6, 36.82], [-7.38, -1.37, 35.27], [-7.38, 1.28, 34.47], [-6.11, 2.6, 32.33], [-1.01, -0.05, 32.33], [-2.29, 3.93, 30.2], [-7.32, 1.18, 29.23], [-0.96, -0.0, 27.86], [-6.1, 2.51, 27.06], [-4.82, -1.36, 39.75], [-7.37, -1.38, 39.75], [-6.1, -0.05, 37.57], [-6.11, 2.6, 36.82], [-4.83, 1.28, 35.27], [-4.83, -1.37, 34.47], [-3.56, -0.05, 32.33], [-6.1, -0.05, 32.33], [-7.38, -1.43, 30.21], [-4.91, -1.26, 29.19], [-6.11, -0.14, 26.41], [-3.48, -0.02, 27.22]], "largest_force_eV_per_A": 0.032}, "notes_on_the_results": {"warnings": ["The joined cell has rearranged, moving an atom of Si in ZrSi₂ by 1.4 Å, and another search could end elsewhere.", "Alone, the slab of ZrSi₂ has rearranged, moving an atom of Si by 1.5 Å, much as in the joined cell. Its bare levels are that slab's, and the work is measured against it."]}, "run_times": ["structure search with the learned potential PET-MAD and D3 (156 atoms): 239 s on 16 vCPUs (Intel Xeon).", "r²SCAN+rVV10 potentials and edges of a bulk crystal in our DFT code (3 atoms): 4 s on 16 vCPUs (AMD EPYC).", "HSE06 band edges of a bulk crystal in our DFT code (3 atoms): 5 s on 16 vCPUs (AMD EPYC).", "r²SCAN+rVV10 relaxation of a slab in our DFT code, 7 runs (36 to 156 atoms): 38 to 230 s each on 16 vCPUs (AMD EPYC).", "r²SCAN+rVV10 single point of a slab in our DFT code, 7 runs (36 to 156 atoms): 18 to 165 s each on 16 vCPUs (AMD EPYC, Intel Xeon)."]}